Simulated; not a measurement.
{"series": "Ta at the Σ9 (221)[1-10] symmetric tilt boundary of fcc metals", "what_changes": "the host", "about": "These values are gathered from the members' own records, and the series may have further members that aren't given here. A pair of members is compared in the methods that have both. The methods disagree on it if two put it in opposite orders, each by more than any stated margin, and it's otherwise too close to tell if one is within that margin. Signs are counted likewise. A percentage is null where the mean size is within the margin. Agreement between methods doesn't show that they're right.", "quantities": [{"quantity": "segregation energy, in eV: the guest's lowest form at the boundary less its lowest in the bulk, so negative where it's bound", "methods_and_checks": ["r²SCAN relaxations, from a learned potential's search, with the other methods as single points on those structures, scaled to their own lattices. They're at 0 K, with one guest in a small periodic cell. In our tests on 14 cases in metals, twice the area moved the lowest segregation energy by 0.04 eV on average (6% of the mean size, and at most 0.20 eV), and the change in the work of separation by 0.05 eV on average (5% of the mean size, and at most 0.39 eV). Harder searches on other potentials found a form over 0.05 eV lower, in the bulk or at the boundary, in none of 40 random cases, and on the faces in 1 of 40. This sort missed its lab check, of segregation energies in metals. Differences between guests' enthalpies in one metal were off by 0.43 eV, or 139% of their measured size. The median of three of our higher-energy boundaries stood for a polycrystal. Ours is the lowest site's energy at 0 K, while a measurement is made hot, and averages over many sites."], "members": [{"member": "Cu", "r²SCAN": -0.31, "PBEsol": -0.32, "RPBE": -0.18}, {"member": "Rh", "r²SCAN": -0.21, "PBEsol": -0.22, "RPBE": -0.19}, {"member": "Ir", "r²SCAN": -0.27, "PBEsol": -0.26, "RPBE": -0.24}], "agreement": {"margin": 0.05, "all methods": {"on_each_member's_sign": {"agree": 3, "disagree": 0}, "on_each_pair's_order": {"agree": 0, "disagree": 1, "too_close_to_tell": 2}}, "PBEsol against r²SCAN": {"on_each_member's_sign": {"agree": 3, "disagree": 0}, "on_each_pair's_order": {"agree": 1, "disagree": 0, "too_close_to_tell": 2}, "mean_difference": -0.00333, "mean_absolute_difference_as_percent_of_the_mean_size": 3.8, "mean_absolute_difference_in_changes_between_members_as_percent_of_their_mean_size": 20.0}, "RPBE against r²SCAN": {"on_each_member's_sign": {"agree": 3, "disagree": 0}, "on_each_pair's_order": {"agree": 0, "disagree": 0, "too_close_to_tell": 3}, "mean_difference": 0.06, "mean_absolute_difference_as_percent_of_the_mean_size": 22.8, "mean_absolute_difference_in_changes_between_members_as_percent_of_their_mean_size": 110.0}}}, {"quantity": "change in the ideal work of separation, in eV for each guest, when the boundary is parted into two free faces, with the guest in its lowest form on or just under either face", "methods_and_checks": ["r²SCAN relaxations, from a learned potential's search, with the other methods as single points on those structures, scaled to their own lattices. They're at 0 K, with one guest in a small periodic cell. In our tests on 14 cases in metals, twice the area moved the lowest segregation energy by 0.04 eV on average (6% of the mean size, and at most 0.20 eV), and the change in the work of separation by 0.05 eV on average (5% of the mean size, and at most 0.39 eV). Harder searches on other potentials found a form over 0.05 eV lower, in the bulk or at the boundary, in none of 40 random cases, and on the faces in 1 of 40. This sort passed its lab check, of the sign of a guest's effect on cohesion in metals. Most of those measurements are loose, and the size of the change is unchecked."], "members": [{"member": "Cu", "r²SCAN": -0.02, "PBEsol": 0.01, "RPBE": -0.1}, {"member": "Rh", "note": "In r²SCAN, on the faces, the cell without the guest is magnetic, which may be an artefact.", "r²SCAN": -0.22, "PBEsol": -0.23, "RPBE": -0.23}, {"member": "Ir", "r²SCAN": -0.25, "PBEsol": -0.23, "RPBE": -0.23}], "agreement": {"margin": 0.05, "all methods": {"on_each_member's_sign": {"agree": 2, "disagree": 0, "too_close_to_tell": 1}, "on_each_pair's_order": {"agree": 2, "disagree": 0, "too_close_to_tell": 1}}, "PBEsol against r²SCAN": {"on_each_member's_sign": {"agree": 2, "disagree": 0, "too_close_to_tell": 1}, "on_each_pair's_order": {"agree": 2, "disagree": 0, "too_close_to_tell": 1}, "mean_difference": 0.0133, "mean_absolute_difference_as_percent_of_the_mean_size": 12.2, "mean_absolute_difference_in_changes_between_members_as_percent_of_their_mean_size": 17.4}, "RPBE against r²SCAN": {"on_each_member's_sign": {"agree": 2, "disagree": 0, "too_close_to_tell": 1}, "on_each_pair's_order": {"agree": 2, "disagree": 0, "too_close_to_tell": 1}, "mean_difference": -0.0233, "mean_absolute_difference_as_percent_of_the_mean_size": 22.4, "mean_absolute_difference_in_changes_between_members_as_percent_of_their_mean_size": 43.5}}}]}